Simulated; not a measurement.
{"fragment": "HF", "formula": "HF", "covered_by": "F*, about 17.7 a nm²", "face": "MnP-type RhSi(011)", "about": "Part of a network of reactions for the thermal atomic layer deposition of RhSi on itself. The slab was cut from the crystal at rev-vdW-DF2's lattice (a = 5.570, b = 3.107, c = 6.393 Å), and is 7.0 Å thick, with its lowest 50% of atoms held and Si outermost. In rev-vdW-DF2 it had the lowest surface energy of 38 endings of 9 low-index faces that aren't polar, each in its smallest cell, at chemical potentials midway between those of the film's equilibria with its two neighbouring solids. In rev-vdW-DF2's tests of this slab with Cl, CO and an adatom, a finer k-mesh than the energies' moved an energy of adsorption by up to 0.02 eV (1.2%), and more held layers by 0.05 eV (3.8%), where the percentages are of those energies' mean size. The film is taken to be this form of the crystal, though it may grow in another, or be amorphous.", "method": "Plane-wave PAW DFT. rev-vdW-DF2 made the structures and vibrations, from starts that learned potentials proposed, and r²SCAN+rVV10, optB88-vdW and RPBE are single points on those structures. optB88-vdW is close kin to rev-vdW-DF2, so their agreement shows little. RPBE has no dispersion, so it binds large fragments too weakly, to the slab and to each other. A star marks what is adsorbed. Energies are electronic, with no zero-point energy unless they say so. PET-MAD ran with D3 dispersion.", "no_result": "In DFT no start left it on the surface with the layer and the slab whole, and with no bond to a spectator that would count here as another species. That doesn't show that it can't bind.", "run_times": ["a search for a fragment's layers with the learned potential PET-MAD (128 atoms): 7,575 s on 16 vCPUs (AMD EPYC).", "anneals by molecular dynamics, and relaxations with a learned potential, and not DFT (124 atoms): 117 s on one shared H100.", "relaxations with a learned potential, and not DFT, 2 runs (124 to 126 atoms): 2 to 4 s each on one shared H100.", "rev-vdW-DF2 relaxation of a slab, 7 runs (124 to 126 atoms): 152 to 839 s each on 16 vCPUs (AMD EPYC, Intel Xeon).", "rev-vdW-DF2 single point on a slab, with a search for lower electronic states, 3 runs (124 atoms): 72 to 488 s each on 16 vCPUs (AMD EPYC).", "a search for a fragment's poses with the learned potential PET-MAD (98 atoms): 181 s on 16 vCPUs (AMD EPYC).", "a search for a fragment's poses among spectators with the learned potential PET-MAD (126 atoms): 3,732 s on 16 vCPUs (Intel Xeon).", "r²SCAN+rVV10 single point on a slab, with a search for lower electronic states (124 atoms): 219 s on 16 vCPUs (AMD EPYC).", "optB88-vdW single point on a slab, with a search for lower electronic states (124 atoms): 88 s on 16 vCPUs (AMD EPYC).", "RPBE single point on a slab, with a search for lower electronic states (124 atoms): 53 s on 16 vCPUs (Intel Xeon)."]}